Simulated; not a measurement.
{"formula": "As8Se3", "space_group": "R-3m", "property": "pair of antisites", "of": {"defect": "As and Se on each other's sites", "charge": 0}, "method": {"name": "r²SCAN+rVV10 supercell, relaxed in a fixed cell", "program": "dft", "known_error": "It wasn't checked against measurement; in our tests larger cells changed it by up to 0.52 eV, and may change it by more where the two atoms aren't neighbours or leave their sites."}, "notes": ["Two nearby atoms of unlike elements, from among As and Se, were exchanged in a supercell of 77 atoms that repeats every 9.9 Å, and all atoms were relaxed in the fixed cell.", "An element's sites are numbered in the order in which the structure lists them."], "values": {"energy_to_exchange_two_nearby_atoms_eV": 0.25}, "structure": {"cell": {"a": 3.747, "c": 61.524}, "sites": [["As", "6c", 0, 0, 0.0973], ["As", "6c", 0, 0, 0.1771], ["As", "6c", 0, 0, 0.3618], ["As", "6c", 0, 0, 0.4517], ["Se", "3a", 0, 0, 0], ["Se", "6c", 0, 0, 0.2811]], "relaxed_in": "r²SCAN+rVV10", "starting_structure": "a guess, made by putting other elements into a known structure and scaling its cell"}, "ground_state": {"method": "r²SCAN+rVV10", "program": "dft", "energy_above_hull_meV_per_atom": 22, "magnetic_order": "none"}, "notes_on_the_results": {"notes": ["The cheapest pair is As1–Se2 (3.52 Å), whose exchange takes 0.25 eV.", "The mean distance to the atoms that were nearest to each site goes from 2.52 to 2.63 Å with Se on As1's site (3 As, which end at 2.49 to 2.88 Å) and from 2.61 to 2.53 Å with As on Se2's site (3 As). The only distance that shortens by 0.4 Å or more, to under 3.6 Å, is As–As, from 3.18 to 2.76 Å.", "A learned potential (PET-OMat) gave DFT its first guesses, and found no other low minimum by pushing the atoms around this pair, leaving aside any in which it goes back. Also relaxed: As2–Se2 (6.40 Å), 0.07 eV higher; As4–Se2 (4.61 Å), 0.17 eV higher; As3–Se2 (2.61 Å), 0.21 eV higher; As1–Se1 (5.99 Å), 0.30 eV higher; As4–Se1 (7.60 Å), 0.34 eV higher. Part of that comparison is only on the relaxation's coarser k-points. A further pair was relaxed only with that potential, which puts As3–Se1 (2.78 Å) higher, though it can misrank them. The relaxation kept any symmetry that the pair has, which may be all that stops its atoms from going back."]}, "run_times": {"this_property": ["The learned potential PET-OMat, relaxations of a supercell with an antisite pair (77 atoms, 7 defect positions): 38 s on 16 vCPUs (Intel Xeon).", "r²SCAN+rVV10 relaxation in a fixed cell, 7 runs (77 atoms, 12 k-points): from 4.1 min (10 steps) to 9.3 min (13 steps) on 16 vCPUs (Intel Xeon), summing to 44 min.", "r²SCAN+rVV10 single point, 4 runs: from 66 s (11 atoms, 756 k-points) to 13 min (77 atoms, 108 k-points) on 16 vCPUs (Intel Xeon), summing to 33 min.", "r²SCAN+rVV10 single point (11 atoms, 84 k-points): 24 s on 4 vCPUs (Intel Xeon).", "Together these used 21 vCPU-hours.", "Its runs, timed or not, include those on the perfect crystal."]}}